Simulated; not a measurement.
{"formula": "SnAtCl", "space_group": "Pnma", "property": "Bader charges", "method": {"name": "r²SCAN+rVV10, with Bader's analysis of the density", "program": "our DFT code", "known_error": "In our tests on over 100 crystals, our DFT code's and VASP's mean charges of an element differed by 0.01 e in the median, and by about 0.3 e at most, in perchlorates, where our DFT code's match a calculation with all the electrons."}, "notes": ["A Bader charge is not an oxidation state: in a salt it's usually smaller, and in an alloy it also counts how the atoms share the space.", "Our own script averages the atoms' charges, and gives any maximum of the density on a bond between two like atoms of a non-metal or metalloid to those atoms.", "The values leave out spin–orbit coupling.", "The remaining notes are on the crystal's structure and ground state.", "Nearly all the compounds of At from which the hull is built are copies of like elements' compounds, so a missing competing phase is likelier than usual.", "Spin–orbit coupling, left out unless a result names it, is strong in At. In our r²SCAN tests it raised four astatides' formation energies by 0.2 eV per At atom, lowered KAtF₄'s by as much, and narrowed the astatides' gaps by up to 0.9 eV.", "The gap in r²SCAN+rVV10 is typically 20 to 30% too narrow, by our tests.", "With spin–orbit coupling a gap in r²SCAN+rVV10 is usually too narrow, so it needn't be nearer the real one than the gap without."], "values": {"mean_charges_e": {"Sn": 1.09, "At": -0.39, "Cl": -0.7}, "mean_basin_volumes_Å3": {"Sn": 25.1, "At": 45.9, "Cl": 27.8}}, "structure": {"cell": {"a": 8.631, "b": 4.443, "c": 10.313}, "sites": [["Sn", "4c", 0.1392, 0.25, 0.1469], ["At", "4c", 0.4913, 0.25, 0.8333], ["Cl", "4c", 0.3591, 0.25, 0.4476]], "relaxed_in": "r²SCAN+rVV10", "starting_structure": "a guess, made by putting other elements into another crystal's structure, with its cell estimated from like compounds, by learned potentials and a fit to DFT's volumes"}, "ground_state": {"method": "r²SCAN+rVV10", "program": "our DFT code", "energy_above_hull_meV_per_atom": 0, "magnetic_order": "none"}, "run_times": {"this_property": ["Our DFT code, r²SCAN+rVV10 single point with Bader charges (12 atoms, 108 k-points): 60 s on 4 vCPUs (Intel Xeon)."]}}